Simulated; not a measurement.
{"material": "C2/m Ca₃V₂O₈(100) on Cmc2₁ Mg₂PN₃(100)", "family": "junctions of semiconductors and insulators", "design": {"substrate": "Mg2PN3", "film": "Ca3V2O8", "fit": 1}, "method": "One abrupt interface between two stoichiometric slabs in vacuum, at 0 K, with the film strained to the substrate. Indices are on the axes of each space group's standard setting. Each crystal was relaxed beforehand in r²SCAN+rVV10 in VASP. The learned potential PET-MAD ranked its faces and endings, and with D3 chose the arrangement, and but for magnetic metals and some other magnets set the film's thinning and inner displacements and each slab's far face, which DFT holds as they are. r²SCAN+rVV10 in our DFT code (PAW, 480 eV, dipole correction) relaxed up to 6 Å on each side of the interface, and the same atoms of each slab alone, for up to three pairs of endings. The values are those of the pair with the highest work of separation less the cost of its two cuts, which is the potential's less what the bare slabs gain in DFT. Band edges are those of the unstrained bulk crystals in HSE06, plus any spin–orbit shift from r²SCAN in VASP, lined up by the atoms' potentials in each slab's middle, and followed to the interface along any field there.", "check_against_measurements": {"summary": "The valence offsets were compared with published measurements on 103 pairs, whatever face was measured, and the conduction offsets on 40, many of them derived from measured gaps. They were 0.91 and 0.93 eV off (root mean square). Half of the valence offsets were within 0.38 eV, but 19 missed by over 1 eV, and the worst by 3.9 eV. Sorted afterwards, those with a face that is said to be made neutral by a partly filled plane, or with a warning of a field, did no better than predicting no change, and those with a gap of over 6 eV were about 1.2 eV off. The work and the dipole are unchecked. About a fifth of the library was added after this comparison: most of its magnets, ordered alloys and semimetals, every crystal of over 24 atoms, and those with Pr, Nd or a noble gas.", "properties": {"valence offset": {"bar": "missed, with a mean error in a change of 0.92 eV, against a bar of 0.35 and 1.76 for predicting no change", "least_change_taken_as_resolved": "0.95 eV"}, "conduction offset": {"bar": "missed, with a mean error in a change of 0.70 eV, against a bar of 0.35 and 1.42 for predicting no change", "least_change_taken_as_resolved": "0.95 eV"}}}, "known_limit": "Our DFT code often warns that a k-mesh, which is shifted off Γ, lacks the crystal's symmetry. For 107 bulk crystals with that warning, the HSE06 gaps were within 0.1 eV of VASP's. Its effect on the slabs is untested.", "warnings": ["Nothing tests how far the two crystals would react in time, or whether this interface could be grown. Other faces, endings or oxygen contents can give very different values."], "caution": "Some of these results are doubtful; see the notes after them.", "substrate": {"formula": "Mg2PN3", "space_group": "Cmc2_1", "lattice_lengths_A": [9.699, 5.637, 4.687], "face": "(100)", "cells_in_the_ending": 1, "outer_planes_before_relaxing": "Mg₂N₂, P₂N₂ at 1.6 Å, Mg₂N₂ at 3.1 Å", "on_the_relaxed_bare_face": "each element's outermost atom lies at a depth of 0.0 Å for Mg, 0.1 Å for N and 1.5 Å for P", "hse06_gap_eV": 5.15, "r2scan_rvv10_gap_without_spin_orbit_coupling_eV": 4.32, "spin_orbit_coupling_included": false, "bare_ionisation_energy_eV": 4.44, "bare_electron_affinity_eV": -0.71}, "film": {"formula": "Ca3V2O8", "space_group": "C2/m", "lattice_lengths_A": [9.512, 5.483, 7.035], "face": "(100)", "cells_in_the_ending": 1, "outer_planes_before_relaxing": "O, CaO at 0.4 Å, V at 1.2 Å, CaO₂ at 1.9 Å (the cut goes through a plane of O₂, and leaves it partly filled, with O)", "on_the_relaxed_bare_face": "each element's outermost atom lies at a depth of 0.0 Å for O, 0.9 Å for Ca and 1.2 Å for V", "note": "The lattice lengths are the unstrained crystal's, and the bare levels the strained film's.", "hse06_gap_eV": 5.0, "r2scan_rvv10_gap_without_spin_orbit_coupling_eV": 3.83, "spin_orbit_coupling_included": false, "bare_ionisation_energy_eV": 7.9, "bare_electron_affinity_eV": 2.9}, "fit": "2 cells of Ca₃V₂O₈(100) on 3 of Mg₂PN₃(100), with [010] along [010], in 79.3 Å² and 274 atoms; the film is strained by +2.8% and −0.1% in the plane and −1.2% along its normal", "values": {"valence_offset_eV": -2.28, "conduction_offset_eV": -2.43, "work_of_separation_J_per_m2": 1.27, "shortest_distance_across_A": 1.96, "interface_dipole_eV": 1.18, "alignment": "staggered (type II), with the lower conduction edge in Ca₃V₂O₈ and the higher valence edge in Mg₂PN₃"}, "standard_errors": {}, "definitions": {"valence_offset_eV": "The film's valence edge less the substrate's.", "conduction_offset_eV": "The film's conduction edge less the substrate's.", "work_of_separation_J_per_m2": "The energy to part the interface into two relaxed slabs, with the film still strained.", "shortest_distance_across_A": "The shortest distance between an atom of the substrate and one of the film.", "interface_dipole_eV": "How far joining raises the film's levels against the substrate's, from where a common vacuum level puts them."}, "search": ["the learned potential PET-MAD, with D3's dispersion, relaxed 32 placings, and has a work of separation of 1.39 J/m² for this one", "Mg₂PN₃ ends, before relaxing and in one cell of its face, in Mg₂N₂, P₂N₂ at 1.6 Å, Mg₂N₂ at 3.1 Å", "Ca₃V₂O₈ ends, before relaxing and in one cell of its face, in O, CaO at 0.4 Å, V at 1.2 Å, CaO₂ at 1.9 Å (the cut goes through a plane of O₂, and leaves it partly filled, with O)"], "other_endings": [], "bonding": "shortest distance across 1.96 Å (O–Mg, the film's atom first); contacts within 1.17 times their covalent radii and 0.7 Å of both atoms' shortest: O–Mg 5.0 per nm² at 1.96–1.97 Å, Ca–N 3.8 per nm² at 2.50–2.89 Å", "structure": {"cell_A": [[0.0, 5.637, 0.0], [-14.06, 0.0, 0.0], [0.0, 0.0, 53.76]], "symbols": "Mg Mg N N P P N N N N Mg Mg Mg Mg N N P P N N N N Mg Mg Mg Mg N N P P N N N N Mg Mg Mg Mg N N P P N N N N Mg Mg Mg Mg N N P P N N N N Mg Mg Mg Mg N N P P N N N N Mg Mg Mg Mg N N P P N N N N Mg Mg Mg Mg N N P P N N N N Mg Mg Mg Mg N N P P N N N N Mg Mg Mg Mg N N P P N N N N Mg Mg Mg Mg N N P P N N N N Mg Mg Mg Mg N N P P N N N N Mg Mg O Ca O V O O Ca O O V O Ca O O Ca O V O O Ca O O V O Ca O O Ca O V O O Ca O O V O Ca O O Ca O V O O Ca O O V O Ca O O Ca O V O O Ca O O V O Ca O O Ca O V O O Ca O O V O Ca O O Ca O V O O Ca O O V O Ca O O Ca O V O O Ca O O V O Ca O O Ca O V O O Ca O O V O Ca O O Ca O V O O Ca O O V O Ca O", "substrate_atoms": 144, "positions_from_the_learned_potential_A": [[-6.99, 1.9, 6.83], [-4.65, 3.74, 6.83], [-4.9, 1.73, 6.93], [-7.24, 3.91, 6.94], [-6.93, 4.71, 8.3], [-9.27, 0.93, 8.3], [-5.26, 5.02, 8.33], [-7.6, 0.61, 8.32], [-7.26, 3.92, 9.69], [-4.92, 1.71, 9.69], [-4.7, 3.76, 9.92], [-7.04, 1.88, 9.92], [-7.04, 4.7, 11.59], [-4.69, 0.94, 11.59], [-4.92, 4.53, 11.81], [-7.27, 1.11, 11.81], [-6.93, 1.91, 13.18], [-9.27, 3.73, 13.18], [-5.27, 2.2, 13.18], [-7.61, 3.44, 13.18], [-7.27, 1.11, 14.54], [-4.92, 4.53, 14.54], [-4.69, 0.94, 14.76], [-7.04, 4.7, 14.76], [-7.04, 1.88, 16.44], [-4.69, 3.75, 16.44], [-4.92, 1.71, 16.66], [-7.27, 3.93, 16.66], [-6.93, 4.72, 18.03], [-9.27, 0.91, 18.03], [-5.27, 5.02, 18.03], [-7.61, 0.62, 18.03], [-7.27, 3.93, 19.39], [-4.92, 1.71, 19.39], [-4.69, 3.75, 19.59], [-7.02, 1.89, 19.63], [-7.02, 4.72, 21.26], [-4.75, 0.94, 21.39], [-4.96, 4.5, 21.43], [-7.21, 1.14, 21.54], [-6.96, 1.98, 22.94], [-9.27, 3.72, 22.92], [-5.29, 2.27, 23.0], [-7.59, 3.53, 22.84], [-7.48, 1.26, 24.28], [-4.76, 4.77, 24.1], [-4.58, 1.13, 24.62], [-6.87, 4.93, 24.32], [-2.31, 1.9, 6.83], [-14.02, 3.74, 6.83], [-0.22, 1.73, 6.93], [-2.56, 3.91, 6.94], [-2.24, 4.71, 8.3], [-4.58, 0.93, 8.3], [-0.57, 5.02, 8.33], [-2.92, 0.61, 8.32], [-2.58, 3.92, 9.69], [-0.23, 1.71, 9.69], [-0.01, 3.76, 9.92], [-2.35, 1.88, 9.92], [-2.35, 4.7, 11.59], [-0.01, 0.94, 11.59], [-0.24, 4.53, 11.81], [-2.58, 1.11, 11.81], [-2.24, 1.91, 13.18], [-4.59, 3.73, 13.18], [-0.58, 2.2, 13.18], [-2.92, 3.44, 13.18], [-2.58, 1.11, 14.54], [-0.24, 4.53, 14.54], [-0.01, 0.94, 14.76], [-2.35, 4.7, 14.76], [-2.35, 1.88, 16.44], [-0.01, 3.75, 16.44], [-0.24, 1.71, 16.66], [-2.58, 3.93, 16.66], [-2.24, 4.72, 18.03], [-4.59, 0.91, 18.03], [-0.58, 5.02, 18.03], [-2.92, 0.62, 18.03], [-2.58, 3.93, 19.39], [-0.24, 1.71, 19.39], [-14.05, 3.75, 19.63], [-2.38, 1.86, 19.67], [-2.31, 4.7, 21.26], [-14.05, 0.91, 21.26], [-0.18, 4.5, 21.54], [-2.62, 1.06, 21.59], [-2.24, 1.92, 22.92], [-4.57, 3.8, 22.83], [-0.56, 2.11, 22.84], [-2.91, 3.45, 22.78], [-2.54, 1.31, 24.38], [-0.45, 4.38, 24.27], [-13.9, 0.72, 24.32], [-2.51, 4.91, 24.27], [-11.68, 1.9, 6.83], [-9.34, 3.74, 6.83], [-9.59, 1.73, 6.93], [-11.93, 3.91, 6.94], [-11.61, 4.71, 8.3], [-13.96, 0.93, 8.3], [-9.95, 5.02, 8.33], [-12.29, 0.61, 8.32], [-11.95, 3.92, 9.69], [-9.6, 1.71, 9.69], [-9.38, 3.76, 9.92], [-11.73, 1.88, 9.92], [-11.72, 4.7, 11.59], [-9.38, 0.94, 11.59], [-9.61, 4.53, 11.81], [-11.95, 1.11, 11.81], [-11.62, 1.91, 13.18], [-13.96, 3.73, 13.18], [-9.95, 2.2, 13.18], [-12.3, 3.44, 13.18], [-11.95, 1.11, 14.54], [-9.61, 4.53, 14.54], [-9.38, 0.94, 14.76], [-11.72, 4.7, 14.76], [-11.72, 1.88, 16.44], [-9.38, 3.75, 16.44], [-9.61, 1.71, 16.66], [-11.95, 3.93, 16.66], [-11.62, 4.72, 18.03], [-13.96, 0.91, 18.03], [-9.95, 5.02, 18.03], [-12.3, 0.62, 18.03], [-11.95, 3.93, 19.39], [-9.61, 1.71, 19.39], [-9.41, 3.77, 19.66], [-11.72, 1.89, 19.59], [-11.78, 4.7, 21.38], [-9.34, 0.94, 21.26], [-9.65, 4.58, 21.59], [-11.98, 1.13, 21.43], [-11.6, 1.84, 22.84], [-13.99, 3.66, 22.93], [-9.94, 2.18, 22.78], [-12.32, 3.37, 23.0], [-11.79, 0.87, 24.11], [-9.57, 4.33, 24.37], [-9.54, 0.73, 24.27], [-11.62, 4.5, 24.63], [-7.72, 0.74, 46.93], [-6.97, 2.73, 46.14], [-10.32, 0.77, 46.15], [-8.8, 0.22, 45.75], [-5.68, 1.5, 44.71], [-5.34, 4.18, 45.16], [-10.53, 2.61, 44.7], [-8.68, 4.11, 45.37], [-8.44, 1.25, 44.37], [-5.37, 5.54, 44.1], [-10.99, 0.02, 43.15], [-7.11, 2.74, 43.0], [-6.62, 5.22, 42.98], [-9.4, 3.0, 42.62], [-8.87, 5.53, 42.34], [-5.07, 2.78, 42.14], [-10.6, 2.83, 41.41], [-7.47, 4.2, 40.83], [-7.51, 1.39, 40.8], [-5.46, 5.63, 40.62], [-10.48, 1.44, 40.4], [-10.44, 4.25, 40.44], [-7.35, 2.81, 39.83], [-5.87, 2.88, 39.02], [-9.19, 0.03, 38.94], [-8.57, 2.78, 38.63], [-11.5, 0.04, 38.39], [-10.87, 2.8, 38.09], [-7.17, 5.59, 38.0], [-5.69, 0.02, 37.2], [-9.59, 1.38, 36.62], [-9.62, 4.21, 36.59], [-7.58, 2.82, 36.41], [-5.57, 4.26, 36.2], [-5.53, 1.44, 36.23], [-9.46, 5.63, 35.62], [-7.99, 0.07, 34.81], [-11.31, 2.85, 34.73], [-10.68, 5.6, 34.42], [-6.58, 2.85, 34.18], [-5.96, 5.62, 33.88], [-9.28, 2.77, 33.79], [-7.8, 2.83, 32.99], [-11.7, 4.2, 32.41], [-11.73, 1.39, 32.38], [-9.69, 5.63, 32.2], [-7.68, 1.44, 31.99], [-7.64, 4.25, 32.02], [-11.56, 2.81, 31.43], [-10.09, 2.7, 30.62], [-6.11, 0.03, 30.69], [-5.73, 2.71, 30.2], [-8.26, 0.26, 29.69], [-8.03, 2.68, 29.74], [-10.86, 5.48, 29.97], [-9.65, 5.56, 28.78], [-7.03, 1.83, 27.75], [-5.85, 4.98, 28.51], [-11.54, 2.72, 28.24], [-9.44, 3.96, 28.12], [-9.89, 1.2, 27.63], [-6.28, 0.35, 27.24], [-4.85, 1.05, 26.56], [-8.45, 3.0, 26.31], [-7.13, 4.86, 26.24], [-0.69, 0.74, 46.93], [-14.0, 2.73, 46.14], [-3.29, 0.77, 46.15], [-1.77, 0.22, 45.75], [-12.71, 1.5, 44.71], [-12.37, 4.18, 45.16], [-3.5, 2.61, 44.7], [-1.65, 4.11, 45.37], [-1.41, 1.25, 44.37], [-12.4, 5.54, 44.1], [-3.96, 0.02, 43.15], [-0.08, 2.74, 43.0], [-13.65, 5.22, 42.98], [-2.37, 3.0, 42.62], [-1.84, 5.53, 42.34], [-12.1, 2.78, 42.14], [-3.57, 2.83, 41.41], [-0.44, 4.2, 40.83], [-0.48, 1.39, 40.8], [-12.49, 5.63, 40.62], [-3.46, 1.44, 40.4], [-3.41, 4.25, 40.44], [-0.32, 2.81, 39.83], [-12.9, 2.88, 39.02], [-2.16, 0.03, 38.94], [-1.54, 2.78, 38.63], [-4.47, 0.04, 38.39], [-3.84, 2.8, 38.09], [-0.14, 5.59, 38.0], [-12.72, 0.02, 37.2], [-2.56, 1.38, 36.62], [-2.59, 4.21, 36.59], [-0.55, 2.82, 36.41], [-12.6, 4.26, 36.2], [-12.56, 1.44, 36.23], [-2.43, 5.63, 35.62], [-0.96, 0.07, 34.81], [-4.28, 2.85, 34.73], [-3.65, 5.6, 34.42], [-13.61, 2.85, 34.18], [-12.99, 5.62, 33.88], [-2.25, 2.77, 33.79], [-0.77, 2.83, 32.99], [-4.67, 4.2, 32.41], [-4.7, 1.39, 32.38], [-2.66, 5.63, 32.2], [-0.65, 1.44, 31.99], [-0.61, 4.25, 32.02], [-4.52, 2.8, 31.43], [-3.06, 2.91, 30.63], [-13.14, 5.59, 30.69], [-12.76, 2.95, 30.2], [-1.23, 5.35, 29.69], [-0.99, 2.93, 29.75], [-3.83, 0.13, 29.97], [-2.62, 0.06, 28.78], [-12.89, 0.66, 28.52], [-0.0, 3.81, 27.74], [-4.51, 2.91, 28.23], [-2.86, 4.42, 27.62], [-2.41, 1.66, 28.13], [-13.31, 5.29, 27.24], [-11.88, 4.59, 26.57], [-1.43, 2.63, 26.32], [-0.1, 0.78, 26.24]], "relaxed_positions_A": [[-6.99, 1.9, 6.83], [-4.65, 3.74, 6.83], [-4.9, 1.73, 6.93], [-7.24, 3.91, 6.94], [-6.93, 4.71, 8.3], [-9.27, 0.93, 8.3], [-5.26, 5.02, 8.33], [-7.6, 0.61, 8.32], [-7.26, 3.92, 9.69], [-4.92, 1.71, 9.69], [-4.7, 3.76, 9.92], [-7.04, 1.88, 9.92], [-7.04, 4.7, 11.59], [-4.69, 0.94, 11.59], [-4.92, 4.53, 11.81], [-7.27, 1.11, 11.81], [-6.93, 1.91, 13.18], [-9.27, 3.73, 13.18], [-5.27, 2.2, 13.18], [-7.61, 3.44, 13.18], [-7.27, 1.11, 14.54], [-4.92, 4.53, 14.54], [-4.69, 0.94, 14.76], [-7.04, 4.7, 14.76], [-7.04, 1.88, 16.44], [-4.69, 3.75, 16.44], [-4.92, 1.71, 16.66], [-7.27, 3.93, 16.66], [-6.93, 4.72, 18.03], [-9.27, 0.91, 18.03], [-5.27, 5.02, 18.03], [-7.61, 0.62, 18.03], [-7.27, 3.93, 19.39], [-4.92, 1.71, 19.39], [-4.69, 3.75, 19.6], [-7.02, 1.89, 19.62], [-7.02, 4.72, 21.26], [-4.75, 0.94, 21.36], [-4.95, 4.51, 21.46], [-7.21, 1.14, 21.56], [-6.95, 1.98, 22.94], [-9.26, 3.71, 22.92], [-5.27, 2.25, 22.99], [-7.58, 3.53, 22.86], [-7.45, 1.26, 24.3], [-4.74, 4.71, 24.16], [-4.58, 1.1, 24.58], [-6.84, 4.92, 24.33], [-2.31, 1.9, 6.83], [-14.02, 3.74, 6.83], [-0.22, 1.73, 6.93], [-2.56, 3.91, 6.94], [-2.24, 4.71, 8.3], [-4.58, 0.93, 8.3], [-0.57, 5.02, 8.33], [-2.92, 0.61, 8.32], [-2.58, 3.92, 9.69], [-0.23, 1.71, 9.69], [-0.01, 3.76, 9.92], [-2.35, 1.88, 9.92], [-2.35, 4.7, 11.59], [-0.01, 0.94, 11.59], [-0.24, 4.53, 11.81], [-2.58, 1.11, 11.81], [-2.24, 1.91, 13.18], [-4.59, 3.73, 13.18], [-0.58, 2.2, 13.18], [-2.92, 3.44, 13.18], [-2.58, 1.11, 14.54], [-0.24, 4.53, 14.54], [-0.01, 0.94, 14.76], [-2.35, 4.7, 14.76], [-2.35, 1.88, 16.44], [-0.01, 3.75, 16.44], [-0.24, 1.71, 16.66], [-2.58, 3.93, 16.66], [-2.24, 4.72, 18.03], [-4.59, 0.91, 18.03], [-0.58, 5.02, 18.03], [-2.92, 0.62, 18.03], [-2.58, 3.93, 19.39], [-0.24, 1.71, 19.39], [-14.05, 3.74, 19.62], [-2.38, 1.87, 19.65], [-2.31, 4.7, 21.25], [-14.05, 0.92, 21.26], [-0.18, 4.5, 21.55], [-2.61, 1.06, 21.6], [-2.23, 1.93, 22.92], [-4.56, 3.78, 22.85], [-0.55, 2.11, 22.86], [-2.9, 3.45, 22.78], [-2.53, 1.32, 24.38], [-0.42, 4.38, 24.3], [-13.88, 0.73, 24.33], [-2.48, 4.91, 24.24], [-11.68, 1.9, 6.83], [-9.34, 3.74, 6.83], [-9.59, 1.73, 6.93], [-11.93, 3.91, 6.94], [-11.61, 4.71, 8.3], [-13.96, 0.93, 8.3], [-9.95, 5.02, 8.33], [-12.29, 0.61, 8.32], [-11.95, 3.92, 9.69], [-9.6, 1.71, 9.69], [-9.38, 3.76, 9.92], [-11.73, 1.88, 9.92], [-11.72, 4.7, 11.59], [-9.38, 0.94, 11.59], [-9.61, 4.53, 11.81], [-11.95, 1.11, 11.81], [-11.62, 1.91, 13.18], [-13.96, 3.73, 13.18], [-9.95, 2.2, 13.18], [-12.3, 3.44, 13.18], [-11.95, 1.11, 14.54], [-9.61, 4.53, 14.54], [-9.38, 0.94, 14.76], [-11.72, 4.7, 14.76], [-11.72, 1.88, 16.44], [-9.38, 3.75, 16.44], [-9.61, 1.71, 16.66], [-11.95, 3.93, 16.66], [-11.62, 4.72, 18.03], [-13.96, 0.91, 18.03], [-9.95, 5.02, 18.03], [-12.3, 0.62, 18.03], [-11.95, 3.93, 19.39], [-9.61, 1.71, 19.39], [-9.41, 3.77, 19.65], [-11.72, 1.88, 19.6], [-11.78, 4.69, 21.36], [-9.34, 0.94, 21.25], [-9.64, 4.58, 21.6], [-11.98, 1.13, 21.46], [-11.59, 1.86, 22.85], [-13.98, 3.66, 22.94], [-9.93, 2.18, 22.78], [-12.3, 3.39, 22.99], [-11.78, 0.93, 24.16], [-9.57, 4.32, 24.38], [-9.51, 0.73, 24.24], [-11.61, 4.54, 24.59], [-7.75, 0.73, 46.94], [-7.0, 2.72, 46.15], [-10.35, 0.77, 46.16], [-8.83, 0.21, 45.76], [-5.71, 1.5, 44.72], [-5.37, 4.18, 45.16], [-10.56, 2.61, 44.71], [-8.71, 4.11, 45.38], [-8.47, 1.24, 44.38], [-5.4, 5.54, 44.11], [-11.02, 0.02, 43.16], [-7.14, 2.74, 43.01], [-6.65, 5.22, 42.99], [-9.43, 3.0, 42.63], [-8.9, 5.53, 42.34], [-5.1, 2.78, 42.15], [-10.64, 2.83, 41.42], [-7.51, 4.2, 40.84], [-7.54, 1.39, 40.81], [-5.49, 5.63, 40.63], [-10.52, 1.44, 40.41], [-10.47, 4.25, 40.45], [-7.38, 2.81, 39.84], [-5.9, 2.88, 39.03], [-9.22, 0.03, 38.95], [-8.6, 2.78, 38.64], [-11.53, 0.03, 38.4], [-10.9, 2.79, 38.1], [-7.2, 5.59, 38.01], [-5.72, 0.01, 37.21], [-9.62, 1.38, 36.63], [-9.65, 4.21, 36.6], [-7.61, 2.81, 36.42], [-5.6, 4.26, 36.21], [-5.56, 1.43, 36.24], [-9.49, 5.63, 35.63], [-8.02, 0.06, 34.82], [-11.34, 2.84, 34.74], [-10.71, 5.59, 34.43], [-6.61, 2.85, 34.19], [-5.99, 5.61, 33.89], [-9.31, 2.77, 33.8], [-7.83, 2.83, 33.0], [-11.73, 4.2, 32.42], [-11.76, 1.39, 32.39], [-9.72, 5.63, 32.21], [-7.71, 1.44, 32.0], [-7.67, 4.25, 32.03], [-11.55, 2.81, 31.43], [-10.03, 2.72, 30.78], [-6.1, -0.01, 30.68], [-5.7, 2.76, 30.16], [-8.23, 0.21, 29.65], [-8.05, 2.64, 29.72], [-10.83, 5.51, 30.08], [-9.68, 5.52, 28.83], [-7.07, 1.92, 27.73], [-5.8, 5.12, 28.49], [-11.7, 2.61, 28.06], [-9.54, 3.91, 28.17], [-9.94, 1.15, 27.69], [-6.32, 0.44, 27.2], [-4.91, 1.14, 26.52], [-8.53, 3.06, 26.28], [-7.14, 4.87, 26.27], [-0.72, 0.73, 46.94], [-14.03, 2.72, 46.15], [-3.32, 0.77, 46.16], [-1.8, 0.21, 45.76], [-12.74, 1.5, 44.72], [-12.4, 4.18, 45.16], [-3.53, 2.61, 44.71], [-1.68, 4.11, 45.38], [-1.44, 1.24, 44.38], [-12.43, 5.54, 44.11], [-3.99, 0.02, 43.16], [-0.11, 2.74, 43.01], [-13.68, 5.22, 42.99], [-2.4, 3.0, 42.63], [-1.87, 5.53, 42.34], [-12.13, 2.78, 42.15], [-3.61, 2.83, 41.42], [-0.48, 4.2, 40.84], [-0.51, 1.39, 40.81], [-12.52, 5.63, 40.63], [-3.49, 1.44, 40.41], [-3.44, 4.25, 40.45], [-0.35, 2.81, 39.84], [-12.93, 2.88, 39.03], [-2.19, 0.03, 38.95], [-1.57, 2.78, 38.64], [-4.5, 0.03, 38.4], [-3.88, 2.79, 38.1], [-0.17, 5.59, 38.01], [-12.75, 0.01, 37.21], [-2.59, 1.38, 36.63], [-2.62, 4.21, 36.6], [-0.58, 2.81, 36.42], [-12.63, 4.26, 36.21], [-12.59, 1.43, 36.24], [-2.46, 5.63, 35.63], [-0.99, 0.06, 34.82], [-4.31, 2.84, 34.74], [-3.68, 5.59, 34.43], [-13.64, 2.85, 34.19], [-13.02, 5.61, 33.89], [-2.28, 2.77, 33.8], [-0.8, 2.83, 33.0], [-4.7, 4.2, 32.42], [-4.73, 1.39, 32.39], [-2.69, 5.63, 32.21], [-0.68, 1.44, 32.0], [-0.64, 4.25, 32.03], [-4.52, 2.8, 31.43], [-3.0, 2.88, 30.78], [-13.13, 5.62, 30.68], [-12.73, 2.9, 30.16], [-1.2, 5.39, 29.66], [-1.02, 2.96, 29.72], [-3.8, 0.09, 30.08], [-2.65, 0.09, 28.83], [-12.84, 0.52, 28.5], [-0.04, 3.72, 27.73], [-4.67, 3.03, 28.06], [-2.91, 4.47, 27.68], [-2.51, 1.71, 28.18], [-13.35, 5.2, 27.21], [-11.94, 4.51, 26.52], [-1.51, 2.57, 26.29], [-0.12, 0.76, 26.27]], "largest_force_eV_per_A": 0.058}, "notes_on_the_results": {"warnings": ["Ca₃V₂O₈'s bare levels, and so the dipole, are those of its partly filled plane, and may be far from a real surface's. So may the line-up, where the crystals hardly bond.", "The joined cell has rearranged, moving an atom of O in Ca₃V₂O₈ by 1.4 Å, and another search could end elsewhere."]}, "run_times": ["structure search with the learned potential PET-MAD and D3 (274 atoms): 1,010 s on 16 vCPUs (AMD EPYC).", "r²SCAN+rVV10 potentials and edges of a bulk crystal in our DFT code, 2 runs (12 to 13 atoms): 6 to 14 s each on 16 vCPUs (AMD EPYC, Intel Xeon).", "HSE06 band edges of a bulk crystal in our DFT code, 2 runs (12 to 13 atoms): 10 to 14 s each on 16 vCPUs (AMD EPYC).", "r²SCAN+rVV10 relaxation of a slab in our DFT code, 3 runs (130 to 274 atoms): 101 to 2,459 s each on 16 vCPUs (AMD EPYC, Intel Xeon).", "r²SCAN+rVV10 single point of a slab in our DFT code, 3 runs (130 to 274 atoms): 79 to 332 s each on 16 vCPUs (AMD EPYC, Intel Xeon)."]}